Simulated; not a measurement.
{"formula": "SnAs2Po4", "space_group": "R-3m", "property": "plasma frequency and Fermi velocity", "method": {"name": "r²SCAN+rVV10", "program": "The DFT code and BoltzTraP2 26.3.1", "known_error": "In our tests on 28 metals, its plasma frequencies missed the measured ones by 13% in the median and were mostly too high, most of all in the magnets Fe and FeSn, at 1.7 and 2.6 times the measured."}, "notes": ["The sums over the Fermi surface are at 300 K, without spin–orbit coupling. The plasma frequency is Drude's, unscreened. All electrons are taken to have one mean free path λ, which isn't calculated. Correlations that make electrons heavier are left out.", "The remaining notes are on the crystal's structure and ground state.", "Nearly all the compounds of Po from which the hull is built are copies of like elements' compounds, so a missing competing phase is likelier than usual."], "caution": "Some of these results are doubtful; see the notes after them.", "structure": {"cell": {"a": 4.302, "c": 40.552}, "sites": [["As", "6c", 0, 0, 0.4284], ["Sn", "3a", 0, 0, 0], ["Po", "6c", 0, 0, 0.1337], ["Po", "6c", 0, 0, 0.2844]], "relaxed_in": "r²SCAN+rVV10", "starting_structure": "a guess, made by putting other elements into a known structure and scaling its cell"}, "values": {"plasma_frequency_eV": 1.3, "rms_fermi_velocity_1e5_m_per_s": 6.36, "resistivity_times_mean_free_path_1e-16_ohm_m2": 195, "lowest_plasma_frequency_eV": 1.14, "highest_plasma_frequency_eV": 1.37, "resistivity_times_mean_free_path_along_best_axis_1e-16_ohm_m2": 177, "resistivity_times_mean_free_path_along_worst_axis_1e-16_ohm_m2": 245}, "ground_state": {"method": "r²SCAN+rVV10", "program": "dft", "energy_above_hull_meV_per_atom": 76, "magnetic_order": "none"}, "notes_on_the_results": {"notes": ["The plasma frequency is 1.37 eV in the ab plane and 1.14 along c, with a root mean square of 1.30. On their own k-mesh, these sums have 0.050 states per eV and atom at the Fermi level.", "The resistivity times λ is 177 × 10⁻¹⁶ Ω m² in the ab plane and 245 along c, with a harmonic mean of 195.", "A check of the slopes at some points suggests that the interpolation makes the plasma frequency about 4% too low.", "In this method it has few carriers, whose number rests on a slight overlap of the bands, so these figures are only rough.", "The remaining notes are on the crystal's structure and ground state.", "Spin–orbit coupling takes the ground state's density of states at the Fermi level from 0.05 to 0.09 per eV per atom."]}, "run_times": {"this_property": ["r²SCAN+rVV10 single point with band energies (7 atoms, 98 k-points, bands at 49 k-points): 32 s on 4 vCPUs (Intel Xeon).", "r²SCAN+rVV10 single point with band energies, 21 runs (7 atoms, 98 k-points): from 21 s (bands at 111 k-points) to 4.1 min (bands at 2,098 k-points) on 16 vCPUs (Intel Xeon), summing to 43 min.", "BoltzTraP2, band interpolation and Boltzmann transport, 5 runs (7 atoms, 5 bands): from 5 s (49 irreducible k-points) to 34 s (1,909 irreducible k-points) on 4 vCPUs (AMD EPYC), summing to 61 s.", "BoltzTraP2, band interpolation and Boltzmann transport, 2 runs (7 atoms, 5 bands): 2.3 min (5,753 irreducible k-points) and 22 min (16,779 irreducible k-points) on 32 vCPUs.", "Together these used 25 vCPU-hours."]}}